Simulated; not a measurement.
{"formula": "IrPtSi4", "space_group": "I4_1/amd", "property": "Bader charges", "method": {"name": "r²SCAN, with Bader's analysis of the density", "program": "our DFT code", "known_error": "In our tests on over 100 crystals, our DFT code's and VASP's mean charges of an element differed by 0.01 e in the median, and by about 0.3 e at most, in perchlorates, where our DFT code's match a calculation with all the electrons."}, "notes": ["A Bader charge is not an oxidation state: in a salt it's usually smaller, and in an alloy it also counts how the atoms share the space.", "Our own script averages the atoms' charges, and gives any maximum of the density on a bond between two like atoms of a non-metal or metalloid to those atoms.", "Electrons between the atoms, as in an electride, count as an atom's unless the density has a maximum there.", "The values leave out spin–orbit coupling."], "structure": {"origin_choice": 2, "cell": {"a": 5.723, "c": 11.406}, "sites": [["Ir", "4a", 0, 0.75, 0.125], ["Pt", "4b", 0, 0.25, 0.375], ["Si", "16f", 0.2441, 0, 0]], "relaxed_in": "r²SCAN", "starting_structure": "a guess, made by putting other elements into another crystal's structure, and relaxing or resizing it with learned potentials"}, "values": {"mean_charges_e": {"Ir": -2.09, "Pt": -2.01, "Si": 1.03}, "mean_basin_volumes_Å3": {"Ir": 23.0, "Pt": 23.3, "Si": 11.8}}, "ground_state": {"method": "r²SCAN", "program": "our DFT code", "energy_above_hull_meV_per_atom": 0, "magnetic_order": "none"}, "run_times": {"this_property": ["Our DFT code, r²SCAN single point with Bader charges (12 atoms, 432 k-points): 26 s on 4 vCPUs (AMD EPYC)."]}}